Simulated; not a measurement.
{"series": "Selective deposition: Mo(PhEt)₂ [bis(ethylbenzene)molybdenum] on a layer of BuSH [butanethiol] on each surface", "what_changes": "the surface", "about": "These values are gathered from the members' own records, and the series may have further members that aren't given here. A pair of members is compared in the methods that have both. The methods disagree on it if two put it in opposite orders, each by more than any stated margin, and it's otherwise too close to tell if one is within that margin. Signs are counted likewise. A percentage is null where the mean size is within the margin. Agreement between methods doesn't show that they're right.", "quantities": [{"quantity": "the whole precursor's adsorption energy on the full layer, in eV", "methods_and_checks": ["Plane-wave PAW DFT on slabs in the DFT code. Learned potentials proposed the structures, r²SCAN+rVV10 converged them, and any other method is a single point on those. Energies have no zero-point terms. Each member has the fastest of its searched reactions, by transition-state theory at 250 °C and 10 Pa, so the sort can change along the series. A product can fall back until its by-product leaves, or until a further step uses it up, which is assumed to take a second. An H atom that splits off an arriving molecule on a metal is assumed not to return. The layer is one packing in a small periodic cell, on an ideal slab, and a missing molecule repeats in every cell. A real layer has a range of gaps, and boundaries and dirt, and can spread aside to make room. A co-reactant can also change it, as by hydrolysing a silane's remaining ligands. So these numbers don't say whether a real film grows. No barrier in a layer has been checked against a measurement. Forty cases on layers were searched again, from another seed and with twice the effort. In r²SCAN+rVV10, 76 bound states moved by 0.06 eV on average (5% of the binding), and three were lower by 0.2 to 0.9 eV. 126 reactions' tops moved by 0.15 eV (13% of their mean distance from the gas's level): 12 were lower by 0.2 to 1.3 eV, and 14 higher by 0.2 to 1.0. So the fastest rate at 250 °C moved over a hundredfold on 17 of 75 faces. Both searches share their potentials and their rules for sites, and can miss the same path. These are calculated steps on ideal slabs, and no forecast of whether or where a film grows, even where the methods agree. A rule that we built on such steps called 22 of 50 published cases of selective deposition rightly (44%), where always saying “no selectivity” gets 25."], "members": [{"member": "bare TiN(100)", "r²SCAN+rVV10": -0.59, "rev-vdW-DF2": -0.55, "optB88-vdW": -0.81}]}, {"quantity": "the energy of the fastest reaction's top on the full layer, from the reactants, in eV", "methods_and_checks": ["Plane-wave PAW DFT on slabs in the DFT code. Learned potentials proposed the structures, r²SCAN+rVV10 converged them, and any other method is a single point on those. Energies have no zero-point terms. Each member has the fastest of its searched reactions, by transition-state theory at 250 °C and 10 Pa, so the sort can change along the series. A product can fall back until its by-product leaves, or until a further step uses it up, which is assumed to take a second. An H atom that splits off an arriving molecule on a metal is assumed not to return. The layer is one packing in a small periodic cell, on an ideal slab, and a missing molecule repeats in every cell. A real layer has a range of gaps, and boundaries and dirt, and can spread aside to make room. A co-reactant can also change it, as by hydrolysing a silane's remaining ligands. So these numbers don't say whether a real film grows. No barrier in a layer has been checked against a measurement. Forty cases on layers were searched again, from another seed and with twice the effort. In r²SCAN+rVV10, 76 bound states moved by 0.06 eV on average (5% of the binding), and three were lower by 0.2 to 0.9 eV. 126 reactions' tops moved by 0.15 eV (13% of their mean distance from the gas's level): 12 were lower by 0.2 to 1.3 eV, and 14 higher by 0.2 to 1.0. So the fastest rate at 250 °C moved over a hundredfold on 17 of 75 faces. Both searches share their potentials and their rules for sites, and can miss the same path. These are calculated steps on ideal slabs, and no forecast of whether or where a film grows, even where the methods agree. A rule that we built on such steps called 22 of 50 published cases of selective deposition rightly (44%), where always saying “no selectivity” gets 25."], "members": [{"member": "bare TiN(100)", "note": "Mo(PhEt)₂ → C₁₆H₁₉Mo* + H*, by C–H scission, on the face's metal atoms. Its top is a constrained structure, and no saddle. Somewhere on its path inhibitors have moved across the face, with no barrier calculated for that.", "r²SCAN+rVV10": 4.01, "rev-vdW-DF2": 4.16, "optB88-vdW": 3.78}]}, {"quantity": "the whole precursor's adsorption energy on the layer with one molecule missing, in eV", "methods_and_checks": ["Plane-wave PAW DFT on slabs in the DFT code. Learned potentials proposed the structures, r²SCAN+rVV10 converged them, and any other method is a single point on those. Energies have no zero-point terms. Each member has the fastest of its searched reactions, by transition-state theory at 250 °C and 10 Pa, so the sort can change along the series. A product can fall back until its by-product leaves, or until a further step uses it up, which is assumed to take a second. An H atom that splits off an arriving molecule on a metal is assumed not to return. The layer is one packing in a small periodic cell, on an ideal slab, and a missing molecule repeats in every cell. A real layer has a range of gaps, and boundaries and dirt, and can spread aside to make room. A co-reactant can also change it, as by hydrolysing a silane's remaining ligands. So these numbers don't say whether a real film grows. No barrier in a layer has been checked against a measurement. Forty cases on layers were searched again, from another seed and with twice the effort. In r²SCAN+rVV10, 76 bound states moved by 0.06 eV on average (5% of the binding), and three were lower by 0.2 to 0.9 eV. 126 reactions' tops moved by 0.15 eV (13% of their mean distance from the gas's level): 12 were lower by 0.2 to 1.3 eV, and 14 higher by 0.2 to 1.0. So the fastest rate at 250 °C moved over a hundredfold on 17 of 75 faces. Both searches share their potentials and their rules for sites, and can miss the same path. These are calculated steps on ideal slabs, and no forecast of whether or where a film grows, even where the methods agree. A rule that we built on such steps called 22 of 50 published cases of selective deposition rightly (44%), where always saying “no selectivity” gets 25."], "members": [{"member": "bare TiN(100)", "r²SCAN+rVV10": -0.72, "rev-vdW-DF2": -0.65, "optB88-vdW": -0.96}]}, {"quantity": "the energy of the fastest reaction's top on the layer with one molecule missing, from the reactants, in eV", "methods_and_checks": ["Plane-wave PAW DFT on slabs in the DFT code. Learned potentials proposed the structures, r²SCAN+rVV10 converged them, and any other method is a single point on those. Energies have no zero-point terms. Each member has the fastest of its searched reactions, by transition-state theory at 250 °C and 10 Pa, so the sort can change along the series. A product can fall back until its by-product leaves, or until a further step uses it up, which is assumed to take a second. An H atom that splits off an arriving molecule on a metal is assumed not to return. The layer is one packing in a small periodic cell, on an ideal slab, and a missing molecule repeats in every cell. A real layer has a range of gaps, and boundaries and dirt, and can spread aside to make room. A co-reactant can also change it, as by hydrolysing a silane's remaining ligands. So these numbers don't say whether a real film grows. No barrier in a layer has been checked against a measurement. Forty cases on layers were searched again, from another seed and with twice the effort. In r²SCAN+rVV10, 76 bound states moved by 0.06 eV on average (5% of the binding), and three were lower by 0.2 to 0.9 eV. 126 reactions' tops moved by 0.15 eV (13% of their mean distance from the gas's level): 12 were lower by 0.2 to 1.3 eV, and 14 higher by 0.2 to 1.0. So the fastest rate at 250 °C moved over a hundredfold on 17 of 75 faces. Both searches share their potentials and their rules for sites, and can miss the same path. These are calculated steps on ideal slabs, and no forecast of whether or where a film grows, even where the methods agree. A rule that we built on such steps called 22 of 50 published cases of selective deposition rightly (44%), where always saying “no selectivity” gets 25."], "members": [{"member": "bare TiN(100)", "note": "Mo(PhEt)₂ → C₁₆H₁₉Mo* + H*, by C–H scission, on the face's metal atoms. Its top is a constrained structure, and no saddle.", "r²SCAN+rVV10": 2.84, "rev-vdW-DF2": 3.02, "optB88-vdW": 2.57}]}]}